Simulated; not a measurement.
{"subject": "Segregation of Ga to the Σ11 (113)[1-10] symmetric tilt boundary of Al (fcc)", "series": ["Guests at the Σ11 (113)[1-10] symmetric tilt boundary of Al (fcc), in which the guest changes", "Ga at the grain boundaries of Al (fcc), in which the boundary changes", "Ga at the Σ11 (113)[1-10] symmetric tilt boundary of fcc metals, in which the host changes"], "method": "Plane-wave PAW r²SCAN, at a cutoff of 360 eV, with no spin–orbit coupling, zero-point energy or entropy. The periodic cell has 154 sites and one guest for every 0.93 nm² of the boundary, 9.4 Å from its images. Its size is fixed, and its second boundary, whose atoms are held, is 13.4 Å away. The learned potential PET-MAD proposed forms at the boundary from 19 starts. r²SCAN relaxed 6 of those forms, mostly the likeliest to be lowest. The perfect crystal, in a cell of 256 sites, was searched likewise. The starts had the guest both on sites and in holes, and an atom that it replaces goes to the perfect crystal. A guest beside a vacancy wasn't tried, and a large one may lie lower there. Relaxations ran to 0.015 eV/Å, looser than the program's default, on 4 k-points with a Gaussian smearing of 0.25 eV. Each energy is a single point on 24 k-points, at a smearing of 0.15 eV, with a search for lower electronic states, extrapolated to no smearing. In those the program solves a few k-points and interpolates to the rest, which isn't its default, and the search's trials take a coarser mesh. The other cells' meshes are about as dense. The other methods are such single points on r²SCAN's lowest structures, scaled to their own volume of Al: PBEsol (300 eV, lengths × 1.0048) and RPBE (300 eV, lengths × 1.0177). Neighbours are an element's atoms up to 1.25 times as far as its nearest. A Bader charge is left out where the program warned that the basins are ill-defined. A segregation energy is a form's energy less that of the guest's lowest form in the perfect crystal, so a negative one means that the boundary binds it. Whether the guest would dissolve or precipitate isn't tested.", "known_errors": "In our tests on 14 cases in metals, twice the area moved the lowest segregation energy by 0.04 eV on average (6% of the mean size, and at most 0.20 eV), and the change in the work of separation by 0.05 eV on average (5% of the mean size, and at most 0.39 eV). Harder searches on other potentials found a form over 0.05 eV lower, in the bulk or at the boundary, in none of 40 random cases, and on the faces in 1 of 40.", "lab_check": "This sort missed its lab check, of segregation energies in metals. Differences between guests' enthalpies in one metal were off by 0.43 eV, or 139% of their measured size. The median of three of our higher-energy boundaries stood for a polycrystal. Ours is the lowest site's energy at 0 K, while a measurement is made hot, and averages over many sites.", "clean_boundary": {"method": "r²SCAN", "crystal": "fcc", "sigma": 11, "disorientation_deg": 50.48, "energy_J_m2": 0.238, "excess_volume_A": 0.19, "work_of_separation_J_m2": 1.95, "roomiest_hole_radius_A": 2.15, "roomiest_hole_radius_in_the_bulk_A": 2.0, "repeat_in_coincidence_cells": 1, "found_by": "A search of 2,033 trials on interatomic potentials, ranked by the learned PET-MAD, varied the grains' slide, the boundary's number of atoms and its repeat, at the crystal's composition. r²SCAN relaxed the lowest candidates, and this is the lowest of those that ended soundly, or the simplest that ties with it."}, "in_the_perfect_crystal": [{"form": "in place of Al", "r²SCAN": {"site_without_the_guest": {"neighbours": "12 Al at a mean 2.82 Å", "Voronoi_volume_A3": 15.9}, "guest_to_neighbours_A": {"Al": [2.83, 2.83, 2.83, 2.83, 2.83, 2.83, 2.83, 2.83, 2.83, 2.83, 2.83, 2.83]}, "guest_Voronoi_volume_A3": 16.1, "largest_move_of_the_host_A": 0.01}}], "at_the_boundary": [{"form": "in place of Al, 1.3 Å from the plane", "such_places_per_nm2": 15.12, "r²SCAN": {"site_without_the_guest": {"neighbours": "11 Al at a mean 2.82 Å", "Voronoi_volume_A3": 16.5}, "guest_to_neighbours_A": {"Al": [2.64, 2.79, 2.8, 2.8, 2.81, 2.81, 2.83, 2.83, 2.88, 2.92, 2.94]}, "guest_Voronoi_volume_A3": 16.6, "largest_move_of_the_host_A": 0.04, "guest_Bader_charge_e": -0.95, "segregation_energy_eV": -0.14}}, {"form": "in place of Al, on the plane (the roomiest site)", "such_places_per_nm2": 7.56, "r²SCAN": {"site_without_the_guest": {"neighbours": "12 Al at a mean 2.87 Å", "Voronoi_volume_A3": 17.0}, "guest_to_neighbours_A": {"Al": [2.83, 2.83, 2.85, 2.86, 2.87, 2.87, 2.88, 2.88, 2.91, 2.92, 2.93, 2.94]}, "guest_Voronoi_volume_A3": 17.1, "largest_move_of_the_host_A": 0.03, "guest_Bader_charge_e": -0.66, "segregation_energy_eV": -0.05}}, {"form": "in place of Al, 2.5 Å from the plane", "such_places_per_nm2": 15.12, "r²SCAN": {"site_without_the_guest": {"neighbours": "12 Al at a mean 2.83 Å", "Voronoi_volume_A3": 16.1}, "guest_to_neighbours_A": {"Al": [2.79, 2.8, 2.8, 2.83, 2.83, 2.85, 2.86, 2.86, 2.86, 2.86, 2.87, 2.89]}, "guest_Voronoi_volume_A3": 16.2, "largest_move_of_the_host_A": 0.03, "guest_Bader_charge_e": -0.85, "segregation_energy_eV": -0.02}}, {"form": "in place of Al, 3.7 Å from the plane (the tightest site)", "such_places_per_nm2": 15.12, "r²SCAN": {"site_without_the_guest": {"neighbours": "12 Al at a mean 2.82 Å", "Voronoi_volume_A3": 15.9}, "guest_to_neighbours_A": {"Al": [2.81, 2.82, 2.82, 2.82, 2.82, 2.83, 2.83, 2.83, 2.84, 2.86, 2.86, 2.86]}, "guest_Voronoi_volume_A3": 16.1, "largest_move_of_the_host_A": 0.03, "guest_Bader_charge_e": -0.84, "segregation_energy_eV": 0.01}}, {"form": "interstitial, on the plane", "such_places_per_nm2": 7.56, "r²SCAN": {"nearest_site_of_the_clean_cell_A": 2.11, "guest_to_neighbours_A": {"Al": [2.46, 2.46, 2.46, 2.46, 2.47, 2.48, 2.74, 2.75]}, "guest_Voronoi_volume_A3": 13.2, "largest_move_of_the_host_A": 0.38, "guest_Bader_charge_e": -2.77, "segregation_energy_eV": 1.35}}, {"form": "on a site of Al, whose atom it has pushed into a hole, 1.3 Å from the plane", "such_places_per_nm2": 15.12, "r²SCAN": {"site_without_the_guest": {"neighbours": "11 Al at a mean 2.82 Å", "Voronoi_volume_A3": 16.5}, "guest_off_that_site_A": 0.5, "guest_to_neighbours_A": {"Al": [2.43, 2.58, 2.59, 2.59, 2.7, 2.8, 2.85, 2.98]}, "guest_Voronoi_volume_A3": 16.0, "largest_move_of_the_host_but_for_the_pushed_atom_A": 0.42, "segregation_energy_eV": 1.69}}], "lowest_form": {"segregation_energy_eV": {"r²SCAN": -0.14, "PBEsol": -0.1, "RPBE": -0.1}, "agreement": "The methods agree on the sign. In r²SCAN, PBEsol and RPBE the boundary binds the guest. They span 0.04 eV, or 29% of the largest."}, "cohesion": {"method": "The cell is parted at the weakest cut that was found for the clean boundary (others may be as weak) by 13 Å of vacuum, with a dipole correction, and relaxed. The change in the work of separation is the guest's energy on the faces less that in its lowest form at the boundary (Rice and Wang's measure), so a positive one strengthens it and a negative one embrittles it. This is ideal brittle parting, with no plasticity, and it matters only as far as the guest gathers there. r²SCAN relaxed 3 of the potential's forms on the faces.", "lab_check": "This sort passed its lab check, of the sign of a guest's effect on cohesion in metals. Most of those measurements are loose, and the size of the change is unchecked.", "with_the_guest_in_its_lowest_form_on_or_just_under_either_face": {"form": "in place of Al, in the outermost plane of a face", "r²SCAN": {"site_without_the_guest": {"neighbours": "7 Al at a mean 2.79 Å"}, "guest_to_neighbours_A": {"Al": [2.76, 2.79, 2.79, 2.83, 2.84, 2.84, 2.84]}, "largest_move_of_the_host_A": 0.06, "guest_Bader_charge_e": -0.59, "change_in_work_function_eV": 0.02, "segregation_energy_eV": -0.46}, "change_in_work_of_separation_eV_per_guest": {"r²SCAN": -0.32, "PBEsol": -0.27, "RPBE": -0.35}, "at_this_coverage": {"r²SCAN": {"J_m2": -0.06, "percent_of_the_clean_work": -2.8}}, "agreement": "The methods agree on the sign. In r²SCAN, PBEsol and RPBE it lowers the work of separation of the boundary. They span 0.08 eV, or 23% of the largest."}, "with_the_guest_left_where_that_cut_finds_it": "the same form"}, "structure": {"about": "The lowest form at the boundary, relaxed in r²SCAN, in Å, from the guest outwards. The boundary is normal to z.", "cell": [[9.886, 4.684, 0.0], [0.0, 9.368, 0.0], [0.0, 0.0, 26.878]], "atoms": "Ga 0.00 0.00 0.00; Al 0.03 -0.02 2.64; Al -1.41 2.13 -1.14; Al 1.42 2.13 -1.14; Al 0.00 -2.56 -1.13; Al -1.41 -0.44 -2.39; Al 1.42 -0.44 -2.39; Al -2.83 -0.02 0.00; Al 2.83 -0.02 0.00; Al 0.02 2.55 1.33; Al -1.40 -2.18 1.34; Al 1.43 -2.18 1.34; Al -2.80 -0.02 2.67; Al 2.85 -0.03 2.67; Al 0.00 1.69 -3.56; Al -2.82 -2.56 -1.13; Al 2.83 -2.56 -1.13; Al -2.81 2.52 1.33; Al 2.84 2.52 1.33; Al -1.39 2.11 3.79; Al 1.43 2.11 3.79; Al 0.02 -2.56 3.80; Al -2.82 1.69 -3.56; Al 2.83 1.69 -3.56; Al -1.41 -2.99 -3.56; Al 1.41 -2.99 -3.56; Al 0.00 -0.86 -4.79; Al 0.00 4.25 -2.38; Al -4.23 2.12 -1.13; Al 4.24 2.12 -1.13; Al 1.41 4.67 0.00; Al -4.24 -0.44 -2.38; Al 4.24 -0.44 -2.38; Al -1.41 -4.70 0.00; Al -4.22 -2.17 1.33; Al 4.26 -2.17 1.33; Al -1.39 -0.44 5.05; Al 1.43 -0.44 5.05; Al -2.81 -2.57 3.80; Al 2.85 -2.57 3.80; Al 1.44 4.67 2.67; Al -1.39 -4.70 2.67; Al -2.82 -0.86 -4.79; Al 2.83 4.24 -2.38; Al 2.83 -0.86 -4.79; Al -4.21 2.12 3.80; Al 4.25 2.12 3.80; Al -1.41 1.27 -5.98; Al 1.42 1.27 -5.98; Al -4.23 -2.99 -3.56; Al -1.41 3.82 -4.79; Al 1.41 3.82 -4.79; Al 4.23 4.67 0.00; Al -2.82 -5.12 -2.38; Al -4.23 -4.70 0.00; Al 0.02 1.69 6.23; Al 0.02 4.24 5.05; Al -4.21 -0.44 5.05; Al 4.26 -0.44 5.05; Al -4.21 -4.70 2.67; Al 4.27 4.66 2.67; Al 0.00 -3.41 -5.98; Al -2.81 1.69 6.23; Al -1.39 -2.99 6.23; Al 2.84 1.69 6.23; Al 1.43 -2.99 6.23; Al 2.85 4.24 5.05; Al -4.23 1.27 -5.98; Al -2.82 -3.41 -5.98; Al 4.24 1.27 -5.98; Al -1.41 -1.28 -7.21; Al 4.24 3.83 -4.79; Al 1.42 -1.28 -7.21; Al 0.01 -0.86 7.46; Al -2.80 -5.13 5.05; Al 0.00 3.40 -7.20; Al -2.81 -0.86 7.46; Al 2.84 -0.86 7.46; Al -4.22 -2.99 6.23; Al 0.00 0.85 -8.39; Al 4.24 6.38 -3.56; Al -4.23 -1.28 -7.21; Al 2.83 3.40 -7.20; Al 4.24 -1.28 -7.21; Al -4.24 -5.54 -4.79; Al -1.40 3.82 7.46; Al 1.43 3.82 7.46; Al -1.40 1.27 8.65; Al 1.43 1.27 8.65; Al -2.82 0.85 -8.39; Al 2.83 0.85 -8.39; Al 2.83 5.96 -5.98; Al 0.01 -3.42 8.65; Al -1.41 -3.83 -8.39; Al 1.42 -3.83 -8.39; Al 4.25 3.82 7.46; Al -4.22 1.27 8.65; Al -2.81 -3.42 8.65; Al 4.25 1.27 8.65; Al -2.82 -5.96 -7.20; Al 0.00 -1.71 -9.64; Al 4.26 6.38 6.23; Al -1.40 -1.29 9.87; Al 1.42 -1.29 9.87; Al -4.23 -3.83 -8.39; Al -1.41 2.98 -9.64; Al 1.42 2.98 -9.64; Al -2.82 -1.71 -9.64; Al 2.83 -1.71 -9.64; Al -4.22 -5.55 7.46; Al 0.01 3.40 9.87; Al -4.23 -1.29 9.88; Al 2.83 3.40 9.88; Al 4.25 -1.29 9.87; Al -1.41 0.43 -10.77; Al 1.42 0.43 -10.77; Al 2.84 5.95 8.65; Al 4.24 5.54 -8.39; Al 4.24 2.98 -9.64; Al 0.01 0.85 11.06; Al -2.82 0.85 11.05; Al 2.83 0.85 11.05; Al -4.23 0.43 -10.77; Al 0.00 -4.26 -10.77; Al 4.24 0.43 -10.77; Al -1.41 -3.83 11.06; Al 1.42 -3.83 11.06; Al -2.81 -5.97 9.88; Al -2.82 -4.26 -10.77; Al 2.83 5.11 -10.77; Al -4.23 -6.39 -9.64; Al -1.41 -2.11 -12.10; Al 1.42 -2.11 -12.10; Al 0.00 2.57 -12.10; Al 0.01 -1.71 12.31; Al -4.23 -3.83 11.05; Al -2.82 2.57 -12.10; Al 2.83 2.57 -12.10; Al -1.41 2.97 12.31; Al 1.42 2.97 12.31; Al -2.82 -1.71 12.31; Al 2.83 -1.71 12.31; Al -4.23 -2.11 -12.10; Al 4.24 -2.11 -12.10; Al 4.24 5.53 11.05; Al 4.24 2.97 12.31; Al -1.41 0.43 -13.44; Al 1.42 0.43 -13.44; Al -4.23 0.43 -13.44; Al 0.00 -4.26 -13.44; Al 4.24 0.43 -13.44; Al -2.82 -4.26 -13.44; Al -4.23 -6.39 12.31; Al 2.83 5.11 -13.44"}, "run_times": ["relaxations with the learned potential PET-MAD, which propose the guest's sites, 3 runs (154 to 256 atoms): 99 to 264 s each on 16 vCPUs (AMD EPYC, Intel Xeon).", "r²SCAN relaxation, 17 runs (154 to 257 atoms): 35 to 221 s each on 8 vCPUs (AMD EPYC, AMD EPYC 9755, Intel Xeon).", "r²SCAN single point, with a search for lower electronic states, in the DFT code (256 atoms): 18 s on one H200.", "r²SCAN single point, with a search for lower electronic states, in the DFT code (256 atoms): 93 s on 32 vCPUs (AMD EPYC).", "PBEsol stresses of the perfect crystal, for its lattice, in the DFT code (1 atoms): 4 s on 16 vCPUs (AMD EPYC).", "PBEsol single point, with a search for lower electronic states, in the DFT code (256 atoms): 57 s on 32 vCPUs (AMD EPYC).", "PBEsol single point, with a search for lower electronic states, in the DFT code (256 atoms): 17 s on one H200.", "RPBE stresses of the perfect crystal, for its lattice, in the DFT code (1 atoms): 4 s on 16 vCPUs (AMD EPYC).", "RPBE single point, with a search for lower electronic states, in the DFT code (256 atoms): 54 s on 32 vCPUs (AMD EPYC).", "RPBE single point, with a search for lower electronic states, in the DFT code (256 atoms): 19 s on one H200.", "r²SCAN single point, with a search for lower electronic states, in the DFT code, 7 runs (154 to 155 atoms): 189 to 316 s each on 16 vCPUs (AMD EPYC, AMD EPYC 9755, Intel Xeon).", "r²SCAN single point, with a search for lower electronic states, in the DFT code, 3 runs (154 atoms): 18 to 31 s each on one H100.", "PBEsol single point, with a search for lower electronic states, in the DFT code, 4 runs (154 atoms): 114 to 181 s each on 16 vCPUs (AMD EPYC, Intel Xeon).", "RPBE single point, with a search for lower electronic states, in the DFT code, 4 runs (154 atoms): 106 to 227 s each on 16 vCPUs (AMD EPYC, Intel Xeon)."]}